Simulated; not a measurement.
{"series": "Adsorption of the dimethylaminosilanes on Ru(0001), with a quarter layer of O in hcp hollows (2×2)", "what_changes": "the number of amino groups", "about": "These values are gathered from the members' own records, and the series may have further members that aren't given here. A pair of members is compared in the methods that have both. The methods disagree on it if two put it in opposite orders, each by more than any stated margin, and it's otherwise too close to tell if one is within that margin. Signs are counted likewise. A percentage is null where the mean size is within the margin. Agreement between methods doesn't show that they're right.", "quantities": [{"quantity": "adsorption energy, in eV", "methods_and_checks": ["Plane-wave PAW DFT, with one adsorbate in a periodic slab's cell. A learned potential proposed the poses, r²SCAN+rVV10 relaxed the best, and the other functionals took its lowest structure, which they relaxed again on metals and left as it was elsewhere, so another form may be lower in them. Each value is for the lowest structure found in which the adsorbate stays whole, counted from the clean slab and the free adsorbate, and is negative for binding. A member that reacted in every start, or in effect in its lowest structure, is missing. Reactions weren't searched for and no barrier was calculated, so a member with no remark on a lower product may be only metastable too. Members can also differ in their cell, as each one's coverage shows, and unlike surfaces in their slab's thickness and in how fully they're ended."], "members": [{"member": "SiH3(NMe2)", "note": "1.0 per nm²; N bonded to the surface's Ru at 2.40 Å; the search also met a lower product of a reaction, at -3.16 eV in r²SCAN+rVV10; its class is unchecked against measurements", "r²SCAN+rVV10": -1.3, "rev-vdW-DF2": -1.09, "vdW-DF2": -0.78}, {"member": "SiH2(NMe2)2", "note": "1.0 per nm²; Si bonded to the surface's O at 1.65 Å, with 2 Ru–O bonds of the slab opened; the search also met a lower product of a reaction, at -3.51 eV in r²SCAN+rVV10; its class is unchecked against measurements", "r²SCAN+rVV10": -2.87, "rev-vdW-DF2": -2.47, "vdW-DF2": -1.22}, {"member": "SiH(NMe2)3", "note": "1.0 per nm²; H bonded to the surface's Ru at 2.02 Å; the search also met a lower product of a reaction, at -3.11 eV in r²SCAN+rVV10; its class is unchecked against measurements", "r²SCAN+rVV10": -1.88, "rev-vdW-DF2": -1.51, "vdW-DF2": -0.98}], "agreement": {"margin": 0.05, "all methods": {"on_each_member's_sign": {"agree": 3, "disagree": 0}, "on_each_pair's_order": {"agree": 3, "disagree": 0}}, "rev-vdW-DF2 against r²SCAN+rVV10": {"on_each_member's_sign": {"agree": 3, "disagree": 0}, "on_each_pair's_order": {"agree": 3, "disagree": 0}, "mean_difference": 0.327, "mean_absolute_difference_as_percent_of_the_mean_size": 16.2, "mean_absolute_difference_in_changes_between_members_as_percent_of_their_mean_size": 12.1}, "vdW-DF2 against r²SCAN+rVV10": {"on_each_member's_sign": {"agree": 3, "disagree": 0}, "on_each_pair's_order": {"agree": 3, "disagree": 0}, "mean_difference": 1.02, "mean_absolute_difference_as_percent_of_the_mean_size": 50.7, "mean_absolute_difference_in_changes_between_members_as_percent_of_their_mean_size": 72.0}}}]}